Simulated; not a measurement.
{"formula": "Ti3Pt2Si3", "space_group": "Cmcm", "property": "Bader charges", "method": {"name": "r²SCAN, with Bader's analysis of the density", "program": "our DFT code", "known_error": "In our tests on over 100 crystals, our DFT code's and VASP's mean charges of an element differed by 0.01 e in the median, and by about 0.3 e at most, in perchlorates, where our DFT code's match a calculation with all the electrons."}, "notes": ["Sites are numbered by element in the order of the structure's list, and are given only where an element's atoms differ by 0.05 e or more.", "A Bader charge is not an oxidation state: in a salt it's usually smaller, and in an alloy it also counts how the atoms share the space.", "Our own script averages the atoms' charges, and gives any maximum of the density on a bond between two like atoms of a non-metal or metalloid to those atoms.", "Electrons between the atoms, as in an electride, count as an atom's unless the density has a maximum there.", "The values leave out spin–orbit coupling."], "structure": {"cell": {"a": 3.808, "b": 10.078, "c": 12.537}, "sites": [["Ti", "4c", 0, 0.1385, 0.25], ["Ti", "8f", 0, 0.44, 0.1215], ["Pt", "8f", 0, 0.2746, 0.5934], ["Si", "4c", 0, 0.8646, 0.25], ["Si", "8f", 0, 0.1001, 0.0427]], "relaxed_in": "r²SCAN", "starting_structure": "a guess, made by putting other elements into a known structure and scaling its cell"}, "values": {"mean_charges_e": {"Ti": 1.38, "Pt": -1.95, "Si": -0.08}, "charges_of_unlike_sites_e": {"Ti1": 1.42, "Ti2": 1.36, "Si1": -0.54, "Si2": 0.15}, "mean_basin_volumes_Å3": {"Ti": 10.8, "Pt": 22.4, "Si": 14.4}}, "ground_state": {"method": "r²SCAN", "program": "our DFT code", "energy_above_hull_meV_per_atom": 68, "magnetic_order": "none"}, "run_times": {"this_property": ["Our DFT code, r²SCAN single point with Bader charges (16 atoms, 450 k-points): 17 s on 16 vCPUs (AMD EPYC)."]}}